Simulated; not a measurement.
{"property": "how strain changes a hop's barrier", "host": "zinc-blende GaP", "formula": "GaP", "defect": "N on a site of P paired with a vacancy of P", "symbol": "N_P–v_P", "charges": [-1], "method": "Plane-wave PAW DFT, as the runs below name it.", "no_result": "The saddle search stopped at step 6 on a point that it couldn't confirm as either a saddle or a minimum.", "run_times": ["r²SCAN relaxation and search for lower states of the perfect supercell, in the DFT code (256 atoms): 223 s on 32 vCPUs (AMD EPYC).", "r²SCAN relaxation and search for lower states, in the DFT code (255 atoms): 457 s on 32 vCPUs (AMD EPYC 9755).", "r²SCAN relaxations and searches for lower states under strain of the perfect supercell, in the DFT code, 5 runs (256 atoms): 277 to 1,028 s each on 32 vCPUs (AMD EPYC).", "r²SCAN relaxations and searches for lower states under strain, in the DFT code (255 atoms): 2,834 s on 32 vCPUs (AMD EPYC 9755).", "r²SCAN saddle search and search for lower states, in the DFT code, 2 runs: 1,243 to 1,324 s each on 32 vCPUs (AMD EPYC)."]}